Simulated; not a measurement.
{"property": "migration barrier, by several methods", "host": "InP", "host_structure": "zinc-blende", "defect": "interstitial Ti", "charge": 2, "unpaired_electrons": 2, "definition": "The highest point of the lowest path that was found on which the guest can travel without end in at least one direction, counted from the defect's lowest form (a form is a relaxed local minimum), at a fixed charge and spin. As for diffusion in equilibrium, the path needn't pass through that form, though a guest that starts there has to get out of it first. The guest may take a host atom's site while that atom stays beside it (within 3.3 Å for the lowest form, unless the path has a lower one, and about 4.7 Å on the way, or 0.3 Å more in the larger cell). It leaves out the energy to form the defect, and any trapping at others. That path is r²SCAN's, for travel in all three dimensions. A rough first look in r²SCAN tried the charges +4, +3, +2, +1 and 0, and set aside 0, for which it had no lowest form that held its carriers. This one was taken as the lowest of the rest over part of the gap. It needn't be the stable one at a given Fermi level.", "in_every_method": "The structures are r²SCAN's, in fixed supercells on the host's r²SCAN lattice, and the other methods' values are at those. A method shares the doubts of those that it builds on. There is no zero-point, thermal or spin–orbit term, and the two functionals have no added dispersion term. The number of unpaired electrons is held. A charged cell has a uniform background, and no correction, which would nearly cancel in a barrier.", "check_against_measurements": "The measured barriers were of guests and vacancies, mostly in silicon, all under 2.1 eV, and none of a halogen. RPA+ and CCSD(T) came no nearer than r²SCAN. The search can miss a lower form or path, which no later method would mend, and a measured barrier can include trapping or be along a harder direction.", "methods": [{"method": "r²SCAN", "program": "dft", "how": "Plane-wave PAW DFT, on the host's r²SCAN lattice, with the supercell fixed and all atoms free. Forms were relaxed from many starts and joined by climbing-image elastic bands, in r²SCAN at 420 eV, in 64 sites with 2×2×2 k-points. The search then went on from its low forms and hops in 216 sites with one mean-value k-point. In all it took 114 relaxations and 55 bands in r²SCAN. r²SCAN's barrier is from single points on the deciding structures, at 520 eV with 2×2×2 k-points. Those runs were made earlier, and aren't among the times below.", "known_error": "It missed 20 measured barriers in covalent semiconductors by 0.11 eV on average (at worst 0.75 too low).", "barrier_eV": 1.15}, {"method": "HSE06", "program": "dft", "how": "r²SCAN's value, plus the change from r²SCAN to HSE06 in self-consistent single points, in 64 sites at 520 eV with 2×2×2 k-points.", "known_error": "It missed 20 measured barriers in covalent semiconductors by 0.14 eV on average (at worst 0.76 too low).", "barrier_eV": 1.11}, {"method": "RPA+ on r²SCAN's orbitals", "program": "dft", "how": "r²SCAN's value, plus the change from r²SCAN to exact exchange with random-phase correlation and a local short-range correction, evaluated once on r²SCAN's orbitals. That is for the whole cell of 64 sites at 500 eV, without the cores' correlation, at the one k-point (½, ½, 0).", "known_error": "It missed 19 measured barriers in covalent semiconductors by 0.11 eV on average (at worst 0.78 too low). Another k-point moved its change by up to 0.24 eV in a test with a small gap, and by 0.03 or less in four others.", "barrier_eV": 1.17, "each_run_with_its_scf": ["28.5 minutes on 32 vCPUs, with 26 GiB", "31.9 minutes on 32 vCPUs, with 26 GiB"]}, {"method": "RPA+ on HSE06's orbitals", "program": "dft", "how": "HSE06's value, plus the change from HSE06 to exact exchange with random-phase correlation and a local short-range correction, evaluated once on HSE06's orbitals. That is for the whole cell of 64 sites at 500 eV, without the cores' correlation, at the one k-point (½, ½, 0).", "known_error": "It missed 20 measured barriers in covalent semiconductors by 0.11 eV on average (at worst 0.77 too low). Other k-points moved its change by up to 0.05 eV in five hops in Si and Ge.", "barrier_eV": 1.15, "each_run_with_its_scf": ["37.4 minutes on 32 vCPUs, with 39 GiB", "41.3 minutes on 32 vCPUs, with 39 GiB"]}, {"method": "CCSD(T) embedded in RPA+", "program": "dft", "how": "The value in RPA+ on HSE06's orbitals, plus the change when coupled cluster with singles, doubles and perturbative triples replaces it for 42 electrons on and around 1 Ti and 4 P, in the same cell and at the same k-point. It keeps about 8 to 11 virtual natural orbitals for each occupied one, with an MP2 correction for more. The rest of the crystal stays in RPA+.", "known_error": "It missed 20 measured barriers in covalent semiconductors by 0.11 eV on average (at worst 0.73 too low). A larger region or more virtual orbitals moved it by up to 0.03 eV in five simple closed-shell hops.", "barrier_eV": 1.19, "each_run_with_its_scf_and_rpa": ["84.3 minutes on 60 vCPUs, with 54 GiB", "74.2 minutes on 60 vCPUs, with 54 GiB"]}], "warnings_in_those_runs": {"correlation_precision": "With these settings, the correlated method runs partly below double precision."}, "structures": {"about": "r²SCAN's places in the smaller cell, in Å, of the atoms near the change, at the minimum and then at the saddle, where like atoms are paired by nearness. The saddle needn't lie beside the minimum, so the arrows needn't show a single hop, and an atom's periodic image may be nearer to the guest than the place that is shown. A star marks CCSD(T)'s region.", "unit_cell_ang": [[5.907, 0.0, 0.0], [0.0, 5.907, 0.0], [0.0, 0.0, 5.907]], "supercell_ang": [[0.0, 0.0, 11.814], [11.814, 0.0, 0.0], [0.0, 11.814, 0.0]], "atoms": ["Ti* 0.00 0.00 0.00 → -0.94 -0.92 -0.92", "P* -1.48 -1.47 1.43 → -1.48 -1.47 1.43", "P* 1.41 -1.43 -1.44 → 1.41 -1.47 -1.47", "P* -1.45 1.43 -1.45 → -1.48 1.43 -1.47", "P* 1.49 1.51 1.47 → 1.47 1.49 1.48", "In -3.12 -0.02 0.01 → -3.31 0.14 0.13", "In -0.02 0.01 -3.13 → 0.11 0.13 -3.30", "In -0.04 -3.11 0.01 → 0.12 -3.29 0.13", "In 0.01 0.02 3.06 → 0.00 0.01 2.95", "In 3.09 0.05 0.03 → 2.94 0.02 0.01", "In 0.03 3.11 0.03 → 0.00 2.96 0.01"]}, "run_times": ["r²SCAN single point, in the DFT code, 2 runs (65 atoms): 88 to 106 s each on 16 vCPUs (AMD EPYC).", "HSE06 single point, in the DFT code, 2 runs (65 atoms): 570 to 692 s each on 16 vCPUs (AMD EPYC).", "RPA+ single point on r²SCAN's orbitals, in the DFT code, 2 runs (65 atoms): 1,709 to 1,919 s each on 32 vCPUs (AMD EPYC).", "RPA+ single point on HSE06's orbitals, in the DFT code, 2 runs (65 atoms): 2,247 to 2,481 s each on 32 vCPUs (AMD EPYC).", "CCSD(T) within RPA+ single point on HSE06's orbitals, in the DFT code, with no result, 2 runs (65 atoms): 3,415 to 4,234 s each on 32 vCPUs (AMD EPYC).", "CCSD(T) within RPA+ single point on HSE06's orbitals, in the DFT code, 2 runs (65 atoms): 4,453 to 5,061 s each on 60 vCPUs (AMD EPYC, Intel Xeon)."]}